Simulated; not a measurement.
{"reaction": "AlCl3 + N2H4 → Al(NH2NH)Cl2 + HCl", "what": "Protolysis in the gas: the NH2NH of N2H4 takes the place of Cl on Al, and that leaves with its H.", "about": "One reaction of two uncharged molecules in the gas. The first is a precursor for atomic layer or chemical vapour deposition, a fragment of one or the product of its earlier exchanges, and the other a co-reactant, etchant, by-product or radical that it may meet. Such reactions run where doses overlap, and are only analogues of those on a surface. The reaction was listed by rule, so the same pair may react faster in another way, and its molecules may never have been made. Each is taken as a monomer, though some, such as BH3 and many of Al's, dimerise. Formulas show which atoms are joined, and no multiple bonds.", "method": {"program": "PySCF 2.15.1, in Gaussian basis sets with density fitting. Elements beyond Kr have scalar-relativistic core potentials, and lighter ones no relativity.", "search": "The learned potential OrbMol-v2 searched each molecule's shapes, conformers and spins. It sought the path from random guesses with the bonds half made, and by drawing the free molecules together, and followed each saddle down on both sides. Isomers of one complex are taken to interconvert freely.", "structures": "The lowest few forms of each molecule and the lowest path's saddles were relaxed in ωB97X-D3(BJ), in def2-TZVP with def2-SVP on C and H. So were that path's intermediates, and the reactants' complex and the deepest one where the potential binds them by over 34 kJ/mol, in one whole spin. That functional also gave the harmonic vibrations (by finite differences), the dipoles, the Mayer bond orders and the Hirshfeld charges, whose free atoms are spherical, spin-restricted Hartree–Fock ones.", "energies": "Single points on those structures in def2-TZVPD, with no counterpoise correction. ωB97M-V is the main method, and each molecule has the spin that is lowest in it. Open shells are unrestricted, and so is a singlet saddle, pair's complex or molecule with a partly filled d shell, where ωB97X-D3(BJ) finds that lower. Those states were tested for stability only in that functional, from which the others start. The d⁰ molecules of Cr, Ru and Os were tested too, unless a doubt says otherwise, but are taken as open shells only where all four functionals prefer that by 8 kJ/mol or more, since exact exchange favours it. Other singlet molecules are restricted and untested. r²SCAN has no exact exchange, and usually puts barriers too low. Spin–orbit coupling is left out, but for the levels of free O, OH and halogen atoms, which are from separate first-order PBE0 runs in our DFT code.", "CCSD(T)": "On restricted Hartree–Fock orbitals with a frozen core, in def2-TZVPP, plus MP2's change on going to def2-QZVPP. It isn't extrapolated to a complete basis. Transition metals' outer s and p shells, and the d shells of Ga to Br and In to I, are correlated in these valence bases with no counterpoise correction, which overbinds their saddles and complexes (by up to 26 kJ/mol, or 39%, in a few tests in MP2).", "thermal_terms": "Ideal gases at 1 bar, of rigid rotors with unscaled harmonic vibrations, each in one conformer. The entropy of modes under about 100 cm⁻¹ is damped by Grimme's formula. All the methods share these terms.", "rates": "Transition-state theory from the free reactants over each saddle, with Eckart's tunnelling. That is in series with their meeting, as hard spheres 5 Å across, and with the products' parting, by detailed balance with such a meeting (or for a single product, with its falling apart at kT/h). They're forward rates, in the limit of high pressure, with any complex in a steady state. An error of 10 kJ/mol changes one eightfold at 300 °C. The shared entropies' error can be tenfold too, and isn't in the spread."}, "known_errors": ["Against measurements on small molecules, ωB97M-V missed three of our five marks. Its reaction enthalpies are off by 7 kJ/mol on average (8%) in 27 cases with no transition metal, which passed, and by 20 (24%) in 14 with one, which missed. Its 16 rates of abstraction are off threefold on average, which passed. Its 12 other rates are off twentyfold, and their changes between like cases by 106%, which missed. The worst are its only two of transition metals: Ti(NMe2)4 with NH3 is ten million times too slow, for no known reason, and Fe(CO)4 with H2, which changes spin, 20,000 times too fast. Its 20 activation energies are off by 7 kJ/mol (42%), which missed. In that order CCSD(T), which lacks that Ti case, is off by 6%, 16%, elevenfold, eightfold and 21%. Four more cases have no calculated rate. Nearly all the rates are of silanes and germanes, and none is of Mo, W, Ru, Rh or Ir, nor of an exchange between centres, a silylation, an addition to an oxo or a transfer of O.", "In 47 random cases with a rate, most of them small, a separate search from other random starts gave one over ten times higher in 1 (2%), by 300,000 times, and over ten times lower in 2.", "DFT refines only the potential's lowest saddle for a stage, unless that fails. "], "molecules": {"AlCl3": {"spin": "singlet", "reacting_bonds": ["Al–Cl 2.07 Å, order 1.27"], "charges_e": ["Al +0.54"], "dipole_D": 0.0, "symmetry_number": 6}, "N2H4": {"spin": "singlet", "reacting_bonds": ["H–N 1.02 Å, order 0.99"], "dipole_D": 2.04, "symmetry_number": 2}, "Al(NH2NH)Cl2": {"spin": "singlet", "reacting_bonds": ["Al–N 1.80 Å, order 0.96; summed over that group's 2 donor atoms, 1.52"], "charges_e": ["Al +0.49"], "dipole_D": 4.66, "symmetry_number": 1}, "HCl": {"spin": "singlet", "reacting_bonds": ["H–Cl 1.28 Å, order 0.99"], "dipole_D": 1.26, "symmetry_number": 1}}, "reaction_enthalpy_at_298_K_kJ_mol": {"ωB97M-V": 39.5, "PW6B95-D3(BJ)": 39.9, "PBE0-D3(BJ)": 42.1, "r²SCAN-D4": 37.5, "CCSD(T)": 38.6, "range": "4.6 kJ/mol, 12% of their mean size", "signs": "agree"}, "of_which_zero_point_kJ_mol": -12.0, "reaction_entropy_at_298_K_J_mol_K": -8.5, "ωB97M-V_reaction_free_energy_at_1_bar_kJ_mol": {"100 °C": 42.7, "200 °C": 43.2, "300 °C": 43.6, "400 °C": 43.7}, "paths": [{"whole_spin": "singlet", "tries": 208, "path": "The lowest that one search found. A lower one may exist.", "another_search": "Those tries were in two searches, and the other's path is 4.2 powers of ten slower at 300 °C in ωB97M-V.", "stages": [{"no_barrier": "On the potential the free products can fall together into the reactants' complex with no barrier. ωB97X-D3(BJ) single points at 21 places on that approach, from +20 to -234 kJ/mol over those molecules in their lowest spins, show none over 4 kJ/mol, though one between two of them wouldn't show, and that functional and basis tend to bind more than ωB97M-V does."}], "lowest_complexes_found": [{"what": "the reactants' complex", "enthalpy_over_the_free_reactants_at_298_K_kJ_mol": {"ωB97M-V": -163.6, "PW6B95-D3(BJ)": -160.9, "PBE0-D3(BJ)": -166.0, "r²SCAN-D4": -168.1, "range": "7.2 kJ/mol, 4% of their mean size", "signs": "agree"}, "entropy_at_298_K_J_mol_K": -154.0, "parting": ["Al–Cl 2.11 Å, order 1.13", "H–N 1.02 Å, order 0.97"], "forming": ["Al–N 1.98 Å, order 0.65; summed over that group's 2 donor atoms, 0.70", "H–Cl 2.81 Å, order 0.03"], "charge_on_the_first_reactants_atoms_e": -0.33}, {"what": "an intermediate that of the reacting bonds has only the old H–N and the new Al–N, off the path that was found", "enthalpy_over_the_free_reactants_at_298_K_kJ_mol": {"ωB97M-V": 6.2, "PW6B95-D3(BJ)": 6.5, "PBE0-D3(BJ)": -4.6, "r²SCAN-D4": -11.0, "range": "17.5 kJ/mol, of values near zero", "signs": "differ"}, "entropy_at_298_K_J_mol_K": -159.7, "parting": ["Al–Cl 3.98 Å, order 0.04", "H–N 1.08 Å, order 0.80"], "forming": ["Al–N 1.91 Å, order 0.67; summed over that group's 2 donor atoms, 1.34", "H–Cl 1.94 Å, order 0.29"], "other_bonds_between_the_two": ["Cl–H 1.94 Å, order 0.29"], "charge_on_the_first_reactants_atoms_e": -0.33}]}], "rates": {"caution": "Some of these results are doubtful; see the notes after them.", "no_saddle": "The methods enter only by the reaction's free energy, so their agreement says nothing of the rate's error.", "°C": [100, 200, 300, 400], "log10_rate_constant_cm3_per_molecule_and_s": {"ωB97M-V": [-15.4, -14.1, -13.3, -12.6], "PW6B95-D3(BJ)": [-15.4, -14.1, -13.3, -12.7], "PBE0-D3(BJ)": [-15.7, -14.4, -13.5, -12.8], "r²SCAN-D4": [-15.1, -13.9, -13.1, -12.5], "CCSD(T)": [-15.2, -14.0, -13.2, -12.6], "range": [0.6, 0.5, 0.4, 0.3]}, "ωB97M-V_log10_chance_per_collision": [-6.0, -4.8, -4.0, -3.4], "ωB97M-V_limited_at_300_°C_by": "the products' parting, so this is only a ceiling, and the need to line up can make the real rate far lower", "notes_on_the_results": {"caution": ["The other search's path has a saddle, whose enthalpy in ωB97M-V is +24 kJ/mol over the free reactants, and gives a log10 rate constant of -17.4 at 300 °C. The path here may go through as narrow a pass, whose entropy its ceiling leaves out, so the real rate may be as low as that."]}}, "doubts": ["Some of these results are doubtful; see the notes after them."], "notes_on_the_results": {"doubts": ["At 100 °C and 1 bar a complex's free energy in ωB97M-V is 106 kJ/mol under both the free reactants' and the products'. So once collisions have cooled it the pair can be held there, and the products may come far more slowly than this rate, which counts only free reactants.", "The other search's path has a saddle, whose enthalpy in ωB97M-V is +24 kJ/mol over the free reactants, and gives a log10 rate constant of -17.4 at 300 °C. The path here may go through as narrow a pass, whose entropy its ceiling leaves out, so the real rate may be as low as that."]}, "run_times": ["search over shapes, conformers and spins, with the learned potential OrbMol-v2, 4 runs (2 to 8 atoms): 10 to 26 s each on 4 vCPUs (AMD EPYC).", "ωB97X-D3(BJ) relaxations and vibrations, and single points in four functionals, in PySCF, 3 runs (2 to 6 atoms): 8 to 68 s each on 4 vCPUs (AMD EPYC).", "ωB97X-D3(BJ) relaxations and vibrations, and single points in four functionals, in PySCF (8 atoms): 161 s on 8 vCPUs (Intel Xeon).", "search for a reaction's path, with the learned potential OrbMol-v2, 2 runs (10 atoms): 232 to 352 s each on 16 vCPUs (AMD EPYC).", "ωB97X-D3(BJ) saddle search and vibrations, and single points in four functionals, in PySCF, 2 runs (10 atoms): 623 to 1,110 s each on 8 vCPUs (AMD EPYC).", "ωB97X-D3(BJ) relaxation of a complex, its vibrations, and single points in four functionals, in PySCF, 3 runs (10 atoms): 301 to 418 s each on 8 vCPUs (AMD EPYC).", "CCSD(T) in a triple-zeta basis, and MP2 in that and a quadruple-zeta one, in PySCF, 2 runs (10 atoms): 753 to 761 s each on 16 vCPUs (AMD EPYC).", "ωB97X-D3(BJ) single points along a path, in PySCF (10 atoms): 263 s on 8 vCPUs (AMD EPYC).", "CCSD(T) in a triple-zeta basis, and MP2 in that and a quadruple-zeta one, in PySCF, 3 runs (2 to 6 atoms): 4 to 81 s each on 4 vCPUs (AMD EPYC).", "CCSD(T) in a triple-zeta basis, and MP2 in that and a quadruple-zeta one, in PySCF (8 atoms): 361 s on 8 vCPUs (AMD EPYC)."]}